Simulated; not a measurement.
{"formula": "Y4Ni3Ge8", "space_group": "Pmm2", "property": "orbital make-up of the electronic states", "method": {"name": "r²SCAN, with Löwdin's projections of the states", "program": "our DFT code", "known_error": "In our tests on 61 crystals, our DFT code and VASP agreed within 0.05 eV on a centre and 1 point on a share nine times in ten, but another choice of orbitals often changes a share by 10 to 60% of itself, and typically moves a centre by 0.1 eV, or by 0.3 for an early metal's d and 0.7 for a metal's p."}, "notes": ["Our DFT code projects the states on free atoms' orbitals, made orthogonal by Löwdin's method, and our own script averages over energy, so counts and shares are approximate.", "A shell's centre is the mean energy of the middle 80% of its filled states, over all its element's atoms, and its marks are the means around their 10% and 90% points. Its count includes its share of the bonds, so a formally empty shell has one too.", "Energies are from the Fermi level, and states are counted down to −12 eV, or −17 for Y 4d, Ge 4s and Ge 4p. A shell may have gaps between its marks, so its centre is a mean and needn't be a level. Weight in a distant band can pull a mark far out, and the centre too.", "Densities of states are of both spins, and are converged to about 5%, except beside narrow peaks and in dips. Those at the Fermi level are averaged over about 0.1 eV, so beside a steep edge they take in its tail.", "The rest of the states lies in shells that aren't named, such as most elements' outer s, or in no orbital, as between the atoms. Most metals' empty p shells aren't projected on, so their neighbours' counts and shares take in part of that weight.", "The d shell of Y is wide enough to take in part of the neighbours' states, so its weight in the filled states and at the Fermi level can be too high."], "structure": {"cell": {"a": 4.056, "b": 4.095, "c": 16.596}, "sites": [["Y", "1a", 0, 0, 0], ["Y", "1b", 0, 0.5, 0.495], ["Y", "1c", 0.5, 0, 0.7841], ["Y", "1d", 0.5, 0.5, 0.2819], ["Ni", "1a", 0, 0, 0.2033], ["Ni", "1b", 0, 0.5, 0.7104], ["Ni", "1c", 0.5, 0, 0.5665], ["Ge", "1a", 0, 0, 0.3414], ["Ge", "1a", 0, 0, 0.6388], ["Ge", "1b", 0, 0.5, 0.132], ["Ge", "1b", 0, 0.5, 0.8489], ["Ge", "1c", 0.5, 0, 0.1333], ["Ge", "1c", 0.5, 0, 0.4287], ["Ge", "1d", 0.5, 0.5, 0.639], ["Ge", "1d", 0.5, 0.5, 0.941]], "relaxed_in": "r²SCAN", "starting_structure": "a guess, made by putting other elements into another crystal's structure, and relaxing or resizing it with learned potentials"}, "values": {"filled_shells": {"Y 4d": {"electrons_per_atom": 2.2, "centre_eV": -2.79, "lower_mark_eV": -8.6, "upper_mark_eV": -0.5}, "Ni 3d": {"electrons_per_atom": 8.9, "centre_eV": -2.46, "lower_mark_eV": -3.9, "upper_mark_eV": -1.2}, "Ge 4s": {"electrons_per_atom": 1.4, "centre_eV": -9.06, "lower_mark_eV": -11.4, "upper_mark_eV": -4.3}, "Ge 4p": {"electrons_per_atom": 2.9, "centre_eV": -3.44, "lower_mark_eV": -7.6, "upper_mark_eV": -1.0}}, "states_at_the_fermi_level_per_eV_per_atom": 0.37, "mean_states_per_eV_per_atom_in_ranges_from_the_fermi_level": {"−1.5 to 0 eV": 0.54, "−0.3 to 0 eV": 0.34, "0 to 0.3 eV": 0.35, "0 to 1.5 eV": 0.3}, "shares_at_the_fermi_level_percent": {"Y 4d": 33, "Ge 4p": 33, "Ni 3d": 24, "Ge 4s": 6, "the rest": 5}, "states_at_the_fermi_level_per_eV_per_atom_of_its_element": {"Y 4d": 0.46, "Ni 3d": 0.44, "Ge 4s": 0.039, "Ge 4p": 0.22}}, "ground_state": {"method": "r²SCAN", "program": "our DFT code", "energy_above_hull_meV_per_atom": 2, "magnetic_order": "none"}, "notes_on_the_results": {"notes": ["Within 1.5 eV of the Fermi level the density of states, per eV and atom and averaged over about 0.1 eV, is highest (0.80) at −1.30 eV. Within 1.5 eV of the Fermi level it is lowest (0.20) at +0.90 eV."]}, "run_times": {"this_property": ["Our DFT code, r²SCAN single point with density of states (15 atoms, 243 k-points, 1,024-point k-mesh for the density of states): 1.8 min on 16 vCPUs (AMD EPYC)."]}}